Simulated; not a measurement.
{"subject": "Segregation of Zn to the (11-24)[1-100] symmetric tilt boundary of Ru (hcp)", "series": ["Guests at the (11-24)[1-100] symmetric tilt boundary of Ru (hcp), in which the guest changes", "Zn at the grain boundaries of Ru (hcp), in which the boundary changes", "Zn at the (11-24)[1-100] symmetric tilt boundary of hcp metals, in which the host changes"], "method": "Plane-wave PAW r²SCAN, at a cutoff of 450 eV, with no spin–orbit coupling, zero-point energy or entropy. The periodic cell has 120 sites and one guest for every 0.65 nm² of the boundary, 8.3 Å from its images. Its size is fixed, and its second boundary, whose atoms are held, is 12.9 Å away. The learned potential PET-MAD proposed forms at the boundary from 20 starts. r²SCAN relaxed 6 of those forms, mostly the likeliest to be lowest. The perfect crystal, in a cell of 96 sites, was searched likewise. The starts had the guest both on sites and in holes, and an atom that it replaces goes to the perfect crystal. A guest beside a vacancy wasn't tried, and a large one may lie lower there. Relaxations ran to 0.015 eV/Å, looser than the program's default, on 6 k-points with a Gaussian smearing of 0.25 eV. Each energy is a single point on 34 k-points, at a smearing of 0.15 eV, with a search for lower electronic states, extrapolated to no smearing. In those the program solves a few k-points and interpolates to the rest, which isn't its default, and the search's trials take a coarser mesh. The other cells' meshes are about as dense. The other methods are such single points on r²SCAN's lowest structures, scaled to their own volume of Ru: PBEsol (360 eV, lengths × 0.9954) and RPBE (360 eV, lengths × 1.0116). Neighbours are an element's atoms up to 1.25 times as far as its nearest. A segregation energy is a form's energy less that of the guest's lowest form in the perfect crystal, so a negative one means that the boundary binds it. Whether the guest would dissolve or precipitate isn't tested.", "known_errors": "In our tests on 14 cases in metals, twice the area moved the lowest segregation energy by 0.04 eV on average (6% of the mean size, and at most 0.20 eV), and the change in the work of separation by 0.05 eV on average (5% of the mean size, and at most 0.39 eV). Harder searches on other potentials found a form over 0.05 eV lower, in the bulk or at the boundary, in none of 40 random cases, and on the faces in 1 of 40.", "lab_check": "This sort missed its lab check, of segregation energies in metals. Differences between guests' enthalpies in one metal were off by 0.43 eV, or 139% of their measured size. The median of three of our higher-energy boundaries stood for a polycrystal. Ours is the lowest site's energy at 0 K, while a measurement is made hot, and averages over many sites.", "clean_boundary": {"method": "r²SCAN", "crystal": "hcp", "disorientation_deg": 76.47, "energy_J_m2": 1.985, "excess_volume_A": 0.33, "work_of_separation_J_m2": 5.03, "roomiest_hole_radius_A": 2.19, "roomiest_hole_radius_in_the_bulk_A": 1.89, "repeat_in_coincidence_cells": 1, "found_by": "A search of 1,062 trials on interatomic potentials, ranked by the learned PET-MAD, varied the grains' slide, the boundary's number of atoms and its repeat, at the crystal's composition. r²SCAN relaxed the lowest candidates, and this is the lowest of those that ended soundly, or the simplest that ties with it."}, "in_the_perfect_crystal": [{"form": "in place of Ru", "r²SCAN": {"site_without_the_guest": {"neighbours": "12 Ru at a mean 2.67 Å", "Voronoi_volume_A3": 13.5}, "guest_to_neighbours_A": {"Ru": [2.67, 2.67, 2.67, 2.67, 2.67, 2.67, 2.72, 2.72, 2.72, 2.72, 2.72, 2.72]}, "guest_Voronoi_volume_A3": 13.8, "largest_move_of_the_host_A": 0.03, "guest_Bader_charge_e": 0.32}}], "at_the_boundary": [{"form": "in place of Ru, on the plane (the roomiest site)", "such_places_per_nm2": 6.2, "r²SCAN": {"site_without_the_guest": {"neighbours": "12 Ru at a mean 2.77 Å", "Voronoi_volume_A3": 15.5}, "guest_to_neighbours_A": {"Ru": [2.74, 2.74, 2.77, 2.77, 2.79, 2.79, 2.8, 2.8, 2.81, 2.81, 2.82, 2.82]}, "guest_Voronoi_volume_A3": 15.9, "largest_move_of_the_host_A": 0.05, "guest_Bader_charge_e": 0.3}}, {"form": "in place of Ru, 1.2 Å from the plane", "such_places_per_nm2": 12.4, "r²SCAN": {"site_without_the_guest": {"neighbours": "10 Ru at a mean 2.63 Å", "Voronoi_volume_A3": 14.0}, "guest_to_neighbours_A": {"Ru": [2.38, 2.51, 2.56, 2.59, 2.65, 2.66, 2.67, 2.77, 2.81, 2.84]}, "guest_Voronoi_volume_A3": 14.3, "largest_move_of_the_host_A": 0.06, "guest_Bader_charge_e": 0.26}}, {"form": "in place of Ru, 1.8 Å from the plane", "such_places_per_nm2": 12.4, "r²SCAN": {"site_without_the_guest": {"neighbours": "11 Ru at a mean 2.68 Å", "Voronoi_volume_A3": 14.6}, "guest_to_neighbours_A": {"Ru": [2.61, 2.67, 2.67, 2.7, 2.7, 2.71, 2.74, 2.74, 2.78, 2.79, 2.79]}, "guest_Voronoi_volume_A3": 15.2, "largest_move_of_the_host_A": 0.09, "guest_Bader_charge_e": 0.33}}, {"form": "in place of Ru, 3.6 Å from the plane (the tightest site)", "such_places_per_nm2": 12.4, "r²SCAN": {"site_without_the_guest": {"neighbours": "12 Ru at a mean 2.67 Å", "Voronoi_volume_A3": 13.4}, "guest_to_neighbours_A": {"Ru": [2.54, 2.59, 2.61, 2.65, 2.66, 2.69, 2.72, 2.72, 2.73, 2.73, 2.82, 2.83]}, "guest_Voronoi_volume_A3": 13.7, "largest_move_of_the_host_A": 0.07, "guest_Bader_charge_e": 0.32}}, {"form": "in place of Ru, 2.6 Å from the plane", "such_places_per_nm2": 12.4, "r²SCAN": {"site_without_the_guest": {"neighbours": "12 Ru at a mean 2.68 Å", "Voronoi_volume_A3": 13.6}, "guest_to_neighbours_A": {"Ru": [2.55, 2.59, 2.65, 2.66, 2.66, 2.67, 2.67, 2.7, 2.72, 2.79, 2.8, 2.85]}, "guest_Voronoi_volume_A3": 13.8, "largest_move_of_the_host_A": 0.1, "guest_Bader_charge_e": 0.31, "segregation_energy_eV": 0.0}}, {"form": "interstitial, on the plane", "such_places_per_nm2": 6.2, "r²SCAN": {"nearest_site_of_the_clean_cell_A": 2.06, "guest_to_neighbours_A": {"Ru": [2.33, 2.33, 2.45, 2.45, 2.46, 2.46, 2.52, 2.61, 2.72]}, "guest_Voronoi_volume_A3": 11.9, "guest_Bader_charge_e": 0.2}}], "cohesion": {"method": "The cell is parted at the weakest cut that was found for the clean boundary (others may be as weak) by 13 Å of vacuum, with a dipole correction, and relaxed. The change in the work of separation is the guest's energy on the faces less that in its lowest form at the boundary (Rice and Wang's measure), so a positive one strengthens it and a negative one embrittles it. This is ideal brittle parting, with no plasticity, and it matters only as far as the guest gathers there. r²SCAN relaxed 2 of the potential's forms on the faces. Some places that would also draw an added Ru atom out of the perfect crystal aren't counted for an added guest.", "lab_check": "This sort passed its lab check, of the sign of a guest's effect on cohesion in metals. Most of those measurements are loose, and the size of the change is unchecked.", "doubts": ["Some of these results are doubtful; see the notes after them."], "with_the_guest_in_its_lowest_form_on_or_just_under_either_face": {"form": "in place of Ru, in the outermost plane of a face", "r²SCAN": {"site_without_the_guest": {"neighbours": "6 Ru at a mean 2.60 Å"}, "guest_to_neighbours_A": {"Ru": [2.61, 2.61, 2.61, 2.68, 2.73, 2.79]}, "largest_move_of_the_host_A": 0.07, "guest_Bader_charge_e": 0.21, "change_in_work_function_eV": 0.03, "segregation_energy_eV": -1.89}, "change_in_work_of_separation_eV_per_guest": {"r²SCAN": -1.15, "PBEsol": -1.34, "RPBE": -1.16}, "at_this_coverage": {"r²SCAN": {"J_m2": -0.29, "percent_of_the_clean_work": -5.7}}, "agreement": "The methods agree on the sign. In r²SCAN, PBEsol and RPBE it lowers the work of separation of the boundary. They span 0.19 eV, or 14% of the largest."}, "with_the_guest_left_where_that_cut_finds_it": "the same form", "notes_on_the_results": {"doubts": ["In r²SCAN, on the faces, the cell without the guest is magnetic, which may be an artefact."]}}, "structure": {"about": "The lowest form at the boundary, relaxed in r²SCAN, in Å, from the guest outwards. The boundary is normal to z.", "cell": [[4.684, -6.886, 0.0], [4.684, 6.886, 0.0], [0.0, 0.0, 25.767]], "atoms": "Zn 0.00 0.00 0.00; Ru 0.02 -2.06 1.80; Ru 0.01 -2.06 -1.80; Ru -1.53 1.41 -1.83; Ru -1.53 1.41 1.83; Ru 0.79 0.32 2.66; Ru 0.79 0.32 -2.66; Ru -2.34 -1.02 1.16; Ru -2.34 -1.03 -1.16; Ru 0.80 2.43 1.15; Ru 0.80 2.43 -1.16; Ru 2.37 -1.01 -1.15; Ru 2.37 -1.01 1.15; Ru -1.54 3.41 0.00; Ru -1.51 -3.47 0.00; Ru 3.16 1.41 1.78; Ru 3.16 1.41 -1.78; Ru -1.50 -0.75 3.55; Ru -1.50 -0.75 -3.55; Ru 0.00 2.69 3.56; Ru 0.00 2.69 -3.56; Ru -2.29 -3.14 2.61; Ru 0.81 -4.47 1.16; Ru 0.81 -4.47 -1.16; Ru -2.29 -3.14 -2.61; Ru -3.91 0.31 2.62; Ru -3.92 0.31 -2.62; Ru 2.40 -3.14 2.61; Ru 2.40 -3.14 -2.62; Ru 0.81 -1.81 4.34; Ru 0.81 -1.81 -4.34; Ru 3.18 -0.75 -3.56; Ru 3.18 -0.75 3.56; Ru -0.01 4.86 -1.77; Ru 0.00 4.86 1.77; Ru -2.32 1.63 4.34; Ru -2.32 1.63 -4.34; Ru 2.37 1.63 -4.34; Ru 2.38 1.63 4.34; Ru 0.03 0.57 5.20; Ru 0.03 0.57 -5.20; Ru -0.01 -4.17 3.55; Ru -0.01 -4.18 -3.55; Ru -1.54 -2.87 5.19; Ru -1.54 -2.87 -5.19; Ru -2.32 -0.50 6.01; Ru -2.32 -0.50 -6.01; Ru 2.36 -0.50 -6.01; Ru 2.37 -0.50 6.01; Ru 0.81 5.07 4.33; Ru 0.81 5.07 -4.33; Ru -1.54 4.01 5.19; Ru -1.54 4.01 -5.19; Ru 0.81 2.94 6.01; Ru 0.81 2.94 -6.01; Ru 0.01 6.87 0.00; Ru 0.02 -1.55 6.88; Ru 0.02 -1.55 -6.88; Ru 0.81 -3.94 6.01; Ru 0.81 -3.94 -6.01; Ru -1.53 1.89 6.87; Ru -1.53 1.89 -6.87; Ru 0.80 0.82 7.70; Ru 0.80 0.83 -7.70; Ru 3.16 1.89 6.88; Ru 3.15 1.89 -6.88; Ru 0.04 -6.32 5.19; Ru 0.03 -6.32 -5.19; Ru -2.31 -2.62 7.70; Ru -2.31 -2.62 -7.70; Ru 2.38 -2.62 -7.70; Ru 2.38 -2.62 7.70; Ru -3.88 0.82 7.69; Ru -3.88 0.82 -7.70; Ru -1.53 -0.23 8.55; Ru -1.54 -0.23 -8.55; Ru 0.02 5.33 6.87; Ru 0.02 5.33 -6.87; Ru 3.15 -0.23 8.55; Ru 3.15 -0.23 -8.55; Ru 0.03 3.21 8.55; Ru 0.03 3.21 -8.55; Ru 0.03 -3.68 8.55; Ru 0.03 -3.68 -8.55; Ru 0.85 -1.30 9.32; Ru 0.85 -1.30 -9.33; Ru 2.33 2.15 9.32; Ru 2.33 2.15 -9.33; Ru -2.35 2.15 9.32; Ru -2.35 2.15 -9.33; Ru 0.06 1.09 10.27; Ru 0.06 1.09 -10.27; Ru -1.56 -2.36 10.27; Ru -1.56 -2.36 -10.27; Ru 0.85 5.59 9.33; Ru 0.85 5.59 -9.33; Ru -1.56 4.53 10.27; Ru -1.56 4.53 -10.27; Ru -2.33 -0.02 11.10; Ru -2.33 -0.02 -11.10; Ru 2.35 -0.02 11.10; Ru 2.35 -0.02 -11.10; Ru 0.83 3.42 11.10; Ru 0.83 3.42 -11.10; Ru 0.83 -3.46 11.10; Ru 0.83 -3.46 -11.10; Ru 0.03 -1.04 11.72; Ru 0.03 -1.04 -11.72; Ru 0.06 -5.80 10.26; Ru 0.06 -5.80 -10.27; Ru -1.53 2.41 11.72; Ru -1.53 2.41 -11.72; Ru -1.53 -4.48 11.72; Ru -1.53 -4.48 -11.72; Ru 0.82 1.41 12.88; Ru 0.03 5.85 11.72; Ru 0.03 5.85 -11.72; Ru -2.32 -2.03 12.88; Ru 2.36 -2.03 12.88; Ru 0.82 -5.47 12.88"}, "run_times": ["relaxations with the learned potential PET-MAD, which propose the guest's sites, 3 runs (96 to 120 atoms): 95 to 134 s each on 16 vCPUs (AMD EPYC, Intel Xeon).", "r²SCAN relaxation, 11 runs (96 to 121 atoms): 79 to 569 s each on 8 vCPUs (AMD EPYC, Intel Xeon).", "r²SCAN single point, with a search for lower electronic states, in the DFT code, 2 runs (96 atoms): 659 to 870 s each on 8 vCPUs (AMD EPYC).", "PBEsol stresses of the perfect crystal, for its lattice, in the DFT code (2 atoms): 13 s on 16 vCPUs (AMD EPYC).", "PBEsol single point, with a search for lower electronic states, in the DFT code, 2 runs (96 atoms): 295 to 427 s each on 8 vCPUs (AMD EPYC).", "RPBE stresses of the perfect crystal, for its lattice, in the DFT code (2 atoms): 13 s on 16 vCPUs (AMD EPYC).", "RPBE single point, with a search for lower electronic states, in the DFT code, 2 runs (96 atoms): 255 to 439 s each on 8 vCPUs (AMD EPYC).", "r²SCAN single point, with a search for lower electronic states, in the DFT code, 2 runs (120 atoms): 40 to 103 s each on one H200.", "r²SCAN single point, with a search for lower electronic states, in the DFT code, 6 runs (120 to 121 atoms): 708 to 1,626 s each on 16 vCPUs (AMD EPYC, Intel Xeon).", "PBEsol single point, with a search for lower electronic states, in the DFT code, 2 runs (120 atoms): 270 to 445 s each on 16 vCPUs (AMD EPYC, Intel Xeon).", "RPBE single point, with a search for lower electronic states, in the DFT code, 2 runs (120 atoms): 363 to 380 s each on 16 vCPUs (AMD EPYC).", "r²SCAN relaxation, 3 runs (120 atoms): 488 to 957 s each on 16 vCPUs (AMD EPYC).", "r²SCAN relaxation, 3 runs (120 atoms): 21 to 26 s each on one H100.", "r²SCAN single point, with a search for lower electronic states, in the DFT code, 4 runs (120 atoms): 114 to 179 s each on one H100.", "PBEsol single point, with a search for lower electronic states, in the DFT code (120 atoms): 38 s on one H100.", "PBEsol single point, with a search for lower electronic states, in the DFT code (120 atoms): 29 s on one H200.", "RPBE single point, with a search for lower electronic states, in the DFT code (120 atoms): 43 s on one H100.", "RPBE single point, with a search for lower electronic states, in the DFT code (120 atoms): 47 s on one H200."]}